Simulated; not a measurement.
{"title": "Electromigration barriers: the Si interstitial in CoSi", "crystal": {"formula": "CoSi", "structure": "B20", "space group": "P2_13 (198)", "r²SCAN conventional cell's edges in Å, and its angles": [4.382, 4.382, 4.382, 90.0, 90.0, 90.0]}, "method": "Plane-wave PAW DFT in our DFT code, in a periodic cell of 128 sites, at the perfect crystal's lattice at 0 K, with no spin–orbit coupling or zero-point energy. The learned potential PET-MAD proposed the starting structures, and gives none of the values. Structures and vibrations are r²SCAN's, with collinear spin in a defect's cell, started on its Co, with 0.25 eV of Gaussian smearing and k-points about 0.25 Å⁻¹ apart. Energies are single points on an interpolated mesh that is three times as fine, extrapolated from 0.15 eV of smearing to none, each with a search for lower electronic and magnetic states at 0.36 Å⁻¹. PBEsol and RPBE take those structures, scaled to their own volumes of the crystal. The smooth cutoff's middle is 510 eV in r²SCAN and 390 eV in the others. Each energy is corrected to zero pressure, by r²SCAN's stress and bulk modulus. The vibrations of the saddle of hop 2, the saddle of hop 4 and the saddle of hop 5 were run separately, in 142 minutes on an H100, and aren't among its listed runs.", "lab_check": "This method missed its lab check. The main method differed from the measured values of 12 energies of vacancies' formation and migration by 12% on average; 5 elements' activation energies of self-diffusion by 3% on average; 5 elements' diffusion coefficients at high temperatures by a factor of 6.9 on average (all too low); 7 tracers' activation energies in compounds by 27% on average (5 too high); and 4 tracers' diffusion coefficients in compounds by a factor of 110 on average (all too low). Those are in Al, Co, Cu, Mo, MoSi2, Ni2Si, Ni3Al, NiAl, TiAl and W, and we found no firm value for Ru, Rh or Ir. Only the compounds' tracers were outside our limits. Compounds were taken as exactly stoichiometric, though a slight excess of one element can move their energies by more than these misses.", "our_tests": "In r²SCAN, in five or six crystals of high symmetry, cells of over twice the size moved 24 single defects' formation energies by 2% on average (0.13 eV at most), and 10 vacancies' barriers by 2% (0.08 eV). One of those cells' 9 searches for an interstitial missed its lowest form, by 0.2 eV. Denser k-points moved such energies by under 1% on average, and prefactors by up to threefold. A second search, on another potential, repeated 20 of 20 defects' barriers, and VASP's single points differed on 13 by under 1% on average (0.04 eV at most). A search can still miss a lower form or route. ", "about": "As this defect travels it carries 1 Si atom with it. A migration barrier is the highest saddle of the lowest route found on which the defect advances without end, over the lowest form that has the same atoms, which needn't lie on that route. How much it carries depends on its number too, so the activation energy adds its formation energy, with atoms taken from or given to the bulk. That is an effective energy at 300 °C, with the chemical potentials that the bulk's single defects set at the exact composition. Rates are from classical harmonic transition-state theory, with the forms in equilibrium with each other, and are poor for barriers under about 0.15 eV. All methods use r²SCAN's vibrations of all the free atoms, in which any mode under 1.0 THz counts as that, but for a saddle's unstable one. Diffusion is that of a walk on the listed hops. A hop with no prefactor of its own takes that of r²SCAN's limiting one, and a form with no vibrations of its own takes the entropy of r²SCAN's lowest. The walk's count of parallel paths can be threefold off. The temperatures stand for a working chip, an accelerated test and the hottest step in making its wiring, at zero pressure. The current's force isn't calculated here. Lengths are in Å, volumes in Å³, charges in e and moments in μB. Bader charges are rough, and are left out where the program found their basins unstable. In r²SCAN the Si interstitial rests at 0 K as Si on Co's site and Co interstitial, which is 0.57 eV lower, and its barrier counts from there.", "search": {"about": "The potential tried the extra atom's hops, alone and in exchange with a neighbour. The defect could have at most two further misplaced atoms or empty sites, within about 5 Å. It sought no saddle over 7 eV. r²SCAN screened the likely hops by single points, and refined the lowest routes by climbing-image elastic bands.", "on the potential": {"forms": 6, "elastic bands": 320}, "in r²SCAN": {"single points": 16, "relaxations": 8, "elastic bands": 6}}, "effective formation energy of its lowest form, eV": {"r²SCAN": 6.43, "PBEsol": 6.41, "RPBE": 5.82, "spread": "0.61 eV, or 10% of their mean size"}, "binding energy of form 1 against its parts far apart (Si on Co's site and Co interstitial), in eV, positive if bound": {"r²SCAN": 1.89, "PBEsol": 2.13, "RPBE": 1.92}, "supercell": [[8.7646, 8.7646, 0.0], [8.7646, 0.0, 8.7646], [8.7646, -8.7646, 0.0]], "perfect crystal, in r²SCAN": {"Si": {"mean Bader charge": 0.53, "mean Bader volume": 10.1}, "Co": {"mean Bader charge": -0.53, "mean Bader volume": 11.0}}, "forms, with energies over each method's lowest": [{"form": 1, "energy, eV": {"r²SCAN": 0.0, "PBEsol": 0.0, "RPBE": 0.0}, "in r²SCAN": {"parts": [{"part": "Si on Co's site", "neighbours": {"Co": "1 at 2.04, 3 at 2.46, 3 at 2.78", "Si": "1 at 2.28, 3 at 2.43"}, "Bader charge": 0.74, "Bader volume": 9.6}, {"part": "Co interstitial", "neighbours": {"Si": "3 at 2.01, 1 at 2.04", "Co": "3 at 2.45"}, "Bader charge": -2.2, "Bader volume": 13.7}], "the parts' distances from each other, from an antisite's lattice site": [1.82], "structure": {"elements, in order": "Si65Co64", "positions": [[12.457, -5.072, 3.6926], [3.2933, 0.4845, 1.6276], [18.0136, 1.6274, 3.2929], [10.3913, -5.4717, 0.4841], [8.0713, -0.6752, 3.6895], [7.2422, -3.694, 1.5032], [13.8428, 5.8659, 2.8836], [5.9234, -1.5338, 0.6767], [8.0767, 3.7096, 3.6823], [7.2824, 0.69, 1.5098], [5.1173, 1.5529, 2.9051], [5.9259, 2.8985, 0.6736], [16.8434, -5.0578, 8.0753], [7.2648, 0.6817, 5.8719], [22.6085, 1.5141, 7.2652], [14.6584, -5.8833, 5.0652], [16.84, -0.6859, 3.7068], [7.2651, 5.0789, 1.5142], [13.8298, -2.871, 2.8815], [14.6365, -1.4998, 0.6816], [12.447, -0.688, 3.7097], [11.6698, -3.6475, 1.5527], [9.4382, -2.8385, 2.8987], [10.2745, -1.4823, 0.6902], [12.4714, -0.6893, 8.079], [11.6461, -3.6995, 5.8938], [18.211, 5.8717, 7.265], [10.2789, -1.4996, 5.0792], [12.4586, 3.6939, 3.6939], [11.6325, 0.6856, 1.5091], [9.4504, 1.5089, 2.8678], [10.2737, 2.8676, 0.6857], [12.5157, 3.7112, 8.0296], [11.6351, 0.67, 5.9086], [9.49, 1.5742, 7.0985], [10.2665, 2.8958, 5.0131], [12.4758, 8.0296, 3.7513], [11.6605, 5.0131, 1.5019], [9.4349, 5.9086, 2.8703], [10.339, 7.0986, 0.7256], [21.2187, -0.6934, 8.0895], [11.6482, 5.0782, 5.8659], [18.206, -2.8413, 7.2308], [19.0323, -1.5225, 5.0705], [16.8464, -0.683, 8.0817], [16.0117, -3.6918, 5.8754], [13.8376, -2.8893, 7.2471], [14.6401, -1.5177, 5.073], [16.7944, 3.7512, 3.7113], [15.8634, 0.7254, 1.5747], [13.7779, 1.5018, 2.8959], [14.6732, 2.8704, 0.6701], [16.8541, 3.6894, 8.0712], [15.9954, 0.6767, 5.9234], [13.8352, 1.5031, 7.2422], [14.6305, 2.8836, 5.0783], [16.7284, 7.9636, 7.9638], [16.0207, 5.0575, 5.8815], [13.8222, 5.8815, 7.2561], [14.6461, 7.2561, 5.0576], [21.239, 3.6822, 8.0768], [20.4278, 0.6736, 5.9259], [18.2194, 1.5097, 7.2824], [19.0821, 2.9051, 5.1172], [9.2775, -8.2518, 0.5125], [10.2701, -4.9565, 2.9036], [12.5724, -5.8611, 1.5057], [11.6682, -7.259, 3.8078], [5.0369, -3.7614, 0.6257], [5.9246, -0.6388, 2.8228], [8.1117, -1.5338, 1.5605], [7.2029, -2.8215, 3.7411], [5.1419, 0.6365, 0.5882], [14.7007, -5.0093, 2.8329], [8.1328, 2.8392, 1.5496], [7.2294, 1.5541, 3.7363], [13.8061, -8.1247, 5.0396], [14.7093, -5.0442, 7.2181], [16.8685, -5.9042, 5.8979], [16.0914, -7.2661, 8.1428], [13.8042, -3.7233, 0.6399], [14.6626, -0.6609, 2.8606], [16.9072, -1.4383, 1.4988], [15.9827, -2.82, 3.7205], [9.3528, -3.6226, 0.6367], [10.3143, -0.6318, 2.8394], [12.5009, -1.5354, 1.5542], [11.5975, -2.8286, 3.7554], [9.4046, -3.725, 5.0415], [10.2635, -0.6224, 7.3265], [12.4853, -1.5466, 5.9448], [11.6252, -2.8669, 8.104], [9.408, 0.6431, 0.6433], [10.308, 3.7477, 2.8227], [12.5125, 2.8226, 1.5434], [11.5874, 1.5432, 3.7478], [9.4183, 0.6319, 5.0099], [19.0674, -4.9757, 7.1233], [12.5016, 2.8293, 5.9239], [11.5799, 1.5451, 8.1145], [9.3967, 5.0095, 0.6537], [19.0743, -0.65, 2.8155], [3.789, -1.6411, 1.5383], [11.5941, 5.924, 3.737], [18.1549, -3.7278, 5.0032], [19.0897, -0.6529, 7.2307], [21.2703, -1.5618, 5.9432], [20.352, -2.84, 8.1257], [13.7857, -3.7437, 5.0211], [14.6954, -0.6613, 7.2151], [16.8681, -1.5496, 5.9307], [15.9798, -2.834, 8.1035], [13.7745, 0.6536, 0.6321], [14.6887, 3.737, 2.8293], [8.1149, -5.9491, 1.545], [15.8882, 1.5384, 3.789], [13.7679, 0.6257, 5.0369], [14.7077, 3.7411, 7.2028], [16.8905, 2.8228, 5.9247], [15.9954, 1.5604, 8.1117], [13.7881, 5.0234, 5.0234], [23.4263, -0.636, 7.1928], [8.1287, -1.572, 5.8972], [15.9574, 5.897, 8.1287], [18.1656, 0.5882, 5.1417], [19.0836, 3.7361, 7.2294], [12.52, -5.9318, 5.9361], [20.3687, 1.5495, 8.1329], [10.453, -7.0761, 1.6883]]}}}, {"form": 2, "energy, eV": {"r²SCAN": 0.57, "PBEsol": 0.58, "RPBE": 0.52}, "in r²SCAN": {"parts": [{"part": "Si interstitial", "neighbours": {"Co": "1 at 2.12, 3 at 2.32, 3 at 2.47", "Si": "3 at 2.15"}}], "other atoms far off any site, with that distance": [["Si", 0.61], ["Si", 0.61], ["Si", 0.61]]}}, {"form": 3, "energy, eV": {"r²SCAN": 0.59, "PBEsol": 0.59, "RPBE": 0.53}, "in r²SCAN": {"parts": [{"part": "Si interstitial", "neighbours": {"Co": "1 at 2.13, 1 at 2.22, 1 at 2.27, 3 at 2.38", "Si": "1 at 2.14, 1 at 2.16, 1 at 2.19"}}], "dumbbell": "Si and Si share Si's site, 2.14 Å apart.", "other atoms far off any site, with that distance": [["Si", 0.99]]}}], "hops, with energies likewise": [{"hop": 1, "from form": 3, "to form": 3, "moves": ["Si goes 0.74 Å, from off the sites to Si's site", "Si goes 0.64 Å, from Si's site to off the sites", "Si goes 0.57 Å"], "saddle, eV": {"r²SCAN": 0.6, "PBEsol": 0.6, "RPBE": 0.54}}, {"hop": 2, "from form": 3, "to form": 3, "moves": ["Si goes 1.64 Å, from off the sites to Si's site", "Si goes 1.56 Å along about ⟨11-1⟩, from Si's site to off the sites"], "saddle, eV": {"r²SCAN": 0.8, "PBEsol": 0.77, "RPBE": 0.69}, "r²SCAN Vineyard prefactor from form 1, THz": 53.0, "note": "To within 0.15 Å, its saddle is also that of hops 3, 4 and 5, and they share its rate in the diffusion."}, {"hop": 3, "from form": 3, "to form": 3, "moves": ["Si goes 2.05 Å along about ⟨211⟩", "Si goes 1.02 Å, from Si's site to off the sites", "Si goes 1.0 Å along about ⟨-211⟩, from off the sites to Si's site"], "saddle, eV": {"r²SCAN": 0.8, "PBEsol": 0.77, "RPBE": 0.69}, "r²SCAN Vineyard prefactor from form 1, THz": 53.0, "note": "To within 0.15 Å, its saddle is also that of hops 2, 4 and 5, and they share its rate in the diffusion."}, {"hop": 4, "from form": 3, "to form": 3, "moves": ["Si goes 1.52 Å, from Si's site to off the sites", "Si goes 1.49 Å, from off the sites to Si's site"], "saddle, eV": {"r²SCAN": 0.8, "PBEsol": 0.77, "RPBE": 0.69}, "r²SCAN Vineyard prefactor from form 1, THz": 53.0, "note": "To within 0.15 Å, its saddle is also that of hops 2, 3 and 5, and they share its rate in the diffusion."}, {"hop": 5, "from form": 3, "to form": 2, "moves": ["Si goes 1.33 Å, from off the sites to Si's site"], "saddle, eV": {"r²SCAN": 0.8, "PBEsol": 0.77, "RPBE": 0.69}, "r²SCAN Vineyard prefactor from form 1, THz": 53.0, "note": "To within 0.15 Å, its saddle is also that of hops 2, 3 and 4, and they share its rate in the diffusion."}], "directions": {"in any direction": {"the hops in one period of r²SCAN's route, each in some orientation and sense": [3, 3, 3], "limiting hop": {"r²SCAN": 3, "PBEsol": 3, "RPBE": 3}, "migration barrier, eV": {"r²SCAN": 0.8, "PBEsol": 0.77, "RPBE": 0.69, "spread": "0.11 eV, or 15% of their mean size"}, "form 1 isn't on this route, whose barrier from its own lowest form is, in eV": {"r²SCAN": 0.21, "PBEsol": 0.18, "RPBE": 0.16}, "each method's limiting saddle over the plain Si interstitial, eV": {"r²SCAN": 0.24, "PBEsol": 0.19, "RPBE": 0.17}, "activation energy, with its formation, eV": {"r²SCAN": 7.23, "PBEsol": 7.18, "RPBE": 6.51, "spread": "0.72 eV, or 10% of their mean size"}, "r²SCAN migration volume": 0.0, "rates": {"r²SCAN unstable mode, i THz": 2.5, "r²SCAN Vineyard prefactor from form 1, in the fixed cell, THz": 53.0, "prefactor with thermal expansion, as used, THz": 54.0, "log10 of the passages over one such saddle each way, per second, over the number of defects in the lowest form": {"100 °C": {"r²SCAN": 2.9, "PBEsol": 3.4, "RPBE": 4.4, "spread": 1.5}, "300 °C": {"r²SCAN": 6.7, "PBEsol": 7.0, "RPBE": 7.7, "spread": 1.0}, "400 °C": {"r²SCAN": 7.7, "PBEsol": 8.0, "RPBE": 8.6, "spread": 0.9}}}, "log10 of the defect's own diffusion coefficient at 300 °C, in cm²/s": {"r²SCAN": -8.5, "PBEsol": -8.2, "RPBE": -7.5}, "limiting saddle, in r²SCAN": {"moving atoms": [{"element": "Si", "off the straight line": 0.36, "neighbours": {"Co": "1 at 2.08, 1 at 2.19, 1 at 2.23, 1 at 2.35, 1 at 2.42", "Si": "1 at 2.12, 1 at 2.27, 1 at 2.37"}}, {"element": "Si", "off the straight line": 0.35, "neighbours": {"Co": "1 at 2.12, 1 at 2.13, 1 at 2.21, 1 at 2.26, 1 at 2.43", "Si": "1 at 2.12, 1 at 2.15, 1 at 2.19"}}, {"element": "Si", "off the straight line": 0.19, "neighbours": {"Co": "1 at 2.19, 1 at 2.24, 1 at 2.30, 1 at 2.35, 1 at 2.39, 2 at 2.58", "Si": "1 at 2.27, 1 at 2.55, 1 at 2.69, 2 at 2.71"}}], "structure": {"elements, in order": "Si65Co64", "positions": [[2.862, 0.6941, 1.493], [18.2041, 1.509, 2.8663], [10.2648, -5.8796, 0.6641], [8.1062, -0.7005, 3.6679], [7.2459, -3.6886, 1.501], [13.8267, 5.8998, 2.8737], [5.8844, -1.5067, 0.6824], [8.0619, 3.7129, 3.6871], [7.252, 0.6937, 1.5102], [5.0337, 1.4257, 2.7615], [5.8679, 2.8773, 0.6204], [16.8656, -5.0352, 8.094], [7.6551, 0.3479, 5.9107], [22.2968, 1.418, 7.4989], [15.1336, -6.7077, 6.1412], [16.8409, -0.6872, 3.7011], [7.2783, 5.0942, 1.4731], [13.8198, -2.8292, 2.8365], [14.6469, -1.5069, 0.6773], [12.4649, -0.6652, 3.6881], [11.6084, -3.6706, 1.459], [9.4224, -2.8655, 2.8614], [10.2455, -1.4969, 0.6748], [12.4575, -0.681, 8.0757], [11.6184, -3.6762, 5.8928], [18.2284, 5.8598, 7.2767], [10.3013, -1.5293, 5.0584], [12.4719, 3.7171, 3.6838], [11.6092, 0.6907, 1.5317], [9.4525, 1.5273, 2.8736], [10.2385, 2.894, 0.704], [12.4667, 3.7109, 8.0591], [11.6771, 0.693, 5.8885], [9.5404, 1.5215, 7.2772], [10.3553, 2.9185, 5.0415], [12.4467, 8.083, 3.6941], [11.635, 5.0826, 1.5145], [9.4448, 5.8985, 2.8772], [10.2747, 7.2635, 0.6931], [21.1826, -0.7152, 8.1058], [11.6475, 5.0905, 5.8803], [18.2013, -2.8681, 7.2454], [19.0228, -1.501, 5.0642], [16.8295, -0.683, 8.0736], [16.0003, -3.6891, 5.8814], [13.8155, -2.8431, 7.2625], [14.6522, -1.4972, 5.0641], [16.8282, 3.6943, 3.6855], [16.0259, 0.6837, 1.52], [13.8365, 1.5186, 2.884], [14.6522, 2.8791, 0.7146], [16.8353, 3.6948, 8.0739], [16.016, 0.6822, 5.8787], [13.836, 1.5075, 7.239], [14.651, 2.8799, 5.0543], [16.8605, 8.0257, 8.1228], [16.0093, 5.0228, 5.8669], [13.8348, 5.9082, 7.2369], [14.6443, 7.2672, 5.0591], [21.1743, 3.7252, 8.1093], [20.3533, 0.6895, 5.8737], [18.1683, 1.5028, 7.2534], [19.0114, 2.8712, 5.0641], [12.2729, -4.9228, 3.5829], [14.1697, -5.7672, 4.5017], [9.4042, -8.1216, 0.6342], [10.2383, -5.0168, 2.79], [12.4855, -5.9034, 1.5135], [11.6052, -7.1686, 3.7208], [5.0059, -3.7263, 0.6483], [5.9474, -0.6335, 2.8438], [8.1051, -1.5407, 1.5374], [7.2087, -2.8285, 3.7396], [5.0261, 0.6351, 0.619], [14.6708, -4.9523, 2.6496], [8.1083, 2.8199, 1.5639], [7.1801, 1.587, 3.9014], [13.729, -8.0924, 5.0307], [14.6616, -4.9692, 7.2822], [17.0857, -5.9, 5.9721], [16.0015, -7.2201, 8.1036], [13.7623, -3.7106, 0.5998], [14.7033, -0.6449, 2.8337], [16.8879, -1.5467, 1.5547], [15.961, -2.8369, 3.7319], [9.3941, -3.7187, 0.6369], [10.3062, -0.6449, 2.8268], [12.4772, -1.5319, 1.54], [11.5763, -2.7938, 3.7011], [9.4089, -3.7586, 4.9998], [10.312, -0.648, 7.2011], [12.4966, -1.539, 5.9326], [11.5869, -2.8182, 8.1299], [9.3768, 0.6428, 0.6515], [10.313, 3.7589, 2.829], [12.4943, 2.8356, 1.5502], [11.6231, 1.5677, 3.7181], [9.5383, 0.6448, 4.9684], [19.1111, -4.9908, 7.2191], [12.5253, 2.8479, 5.9218], [11.6236, 1.5506, 8.1213], [9.4026, 5.0258, 0.6437], [19.0771, -0.6286, 2.831], [3.7399, -1.5373, 1.5512], [11.5919, 5.9454, 3.7406], [18.1663, -3.7315, 5.0119], [19.0548, -0.6328, 7.2119], [21.2669, -1.5237, 5.9336], [20.3464, -2.8201, 8.1022], [13.7348, -3.6781, 4.9999], [14.6936, -0.6366, 7.2108], [16.8772, -1.5483, 5.9259], [15.9691, -2.8282, 8.1188], [13.7799, 0.6149, 0.7178], [14.695, 3.7539, 2.8301], [8.1089, -5.9381, 1.5261], [15.9776, 1.5522, 3.7375], [13.7952, 0.642, 5.015], [14.6896, 3.7453, 7.2032], [16.8751, 2.8304, 5.921], [15.972, 1.5478, 8.1148], [13.7872, 5.0371, 5.0164], [23.4639, -0.5891, 7.1946], [8.178, -1.6928, 5.9206], [15.9683, 5.9298, 8.1136], [18.1613, 0.6499, 5.0127], [19.0624, 3.7403, 7.2132], [12.4824, -5.922, 5.9566], [20.25, 1.5447, 8.1681]]}}}}, "for reference, copper's vacancy, calculated alike": {"migration barrier, eV": {"r²SCAN": 0.81, "PBEsol": 0.82, "RPBE": 0.69}, "activation energy, with its formation, eV": {"r²SCAN": 1.96, "PBEsol": 2.07, "RPBE": 1.68}}, "run_times": ["r²SCAN relaxation of the crystal, and its stresses in each functional, in our DFT code (8 atoms): 57 s on 16 vCPUs (AMD EPYC).", "r²SCAN relaxation in our DFT code, 9 runs (128 to 129 atoms): 10 to 18 s each on one H200.", "r²SCAN single point, with a search for lower electronic states, in our DFT code (128 atoms): 326 s on 16 vCPUs (AMD EPYC).", "PBEsol single point, with a search for lower electronic states, in our DFT code, 9 runs (128 to 129 atoms): 13 to 26 s each on one H200.", "RPBE single point, with a search for lower electronic states, in our DFT code, 9 runs (128 to 129 atoms): 16 to 22 s each on one H200.", "r²SCAN vibrations in our DFT code, 3 runs (128 to 129 atoms): 15 to 839 s each on one H200.", "search for forms and paths on a learned potential (129 atoms): 7,131 s on 16 vCPUs (AMD EPYC).", "r²SCAN single points on proposed structures in our DFT code, 3 runs (129 atoms): 19 to 32 s each on one H200.", "r²SCAN climbing-image elastic band in our DFT code, 6 runs (129 atoms): 51 to 71 s each on one H200.", "r²SCAN single point, with a search for lower electronic states, in our DFT code, 8 runs (129 atoms): 24 to 35 s each on one H200.", "r²SCAN vibrations, for some of the atoms, in our DFT code, 6 runs (129 atoms): 4,520 to 11,582 s each on 16 vCPUs (AMD EPYC, Intel Xeon).", "r²SCAN vibrations, for some of the atoms, in our DFT code, 11 runs (129 atoms): 148 to 186 s each on one H100."]}